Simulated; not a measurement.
{"reaction": "SiH3N(CH3)2 + SiHCl → CH3N(CH3)SiH2SiH2Cl", "what": "Insertion in the gas: SiHCl inserts into the Si–H bond.", "about": "One reaction of two uncharged molecules in the gas. The first is a precursor for atomic layer or chemical vapour deposition, a fragment of one or the product of its earlier exchanges, and the other a co-reactant, etchant, by-product or radical that it may meet. Such reactions run where doses overlap, and are only analogues of those on a surface. The reaction was listed by rule, so the same pair may react faster in another way, and its molecules may never have been made. Each is taken as a monomer, though some, such as BH3 and many of Al's, dimerise. Formulas show which atoms are joined, and no multiple bonds.", "method": {"program": "PySCF 2.15.1, in Gaussian basis sets with density fitting. Elements beyond Kr have scalar-relativistic core potentials, and lighter ones no relativity.", "search": "The learned potential OrbMol-v2 searched each molecule's shapes, conformers and spins. It sought the path from random guesses with the bonds half made, and by drawing the free molecules together, and followed each saddle down on both sides. Isomers of one complex are taken to interconvert freely.", "structures": "The lowest few forms of each molecule and the lowest path's saddles were relaxed in ωB97X-D3(BJ), in def2-TZVP with def2-SVP on C and H. So were that path's intermediates, and the reactants' complex and the deepest one where the potential binds them by over 34 kJ/mol, in one whole spin. That functional also gave the harmonic vibrations (by finite differences), the dipoles, the Mayer bond orders and the Hirshfeld charges, whose free atoms are spherical, spin-restricted Hartree–Fock ones.", "energies": "Single points on those structures in def2-TZVPD, with no counterpoise correction. ωB97M-V is the main method, and each molecule has the spin that is lowest in it. Open shells are unrestricted, and so is a singlet saddle, pair's complex or molecule with a partly filled d shell, where ωB97X-D3(BJ) finds that lower. Those states were tested for stability only in that functional, from which the others start. The d⁰ molecules of Cr, Ru and Os were tested too, unless a doubt says otherwise, but are taken as open shells only where all four functionals prefer that by 8 kJ/mol or more, since exact exchange favours it. Other singlet molecules are restricted and untested. r²SCAN has no exact exchange, and usually puts barriers too low. Spin–orbit coupling is left out, but for the levels of free O, OH and halogen atoms, which are from separate first-order PBE0 runs in our DFT code.", "CCSD(T)": "On restricted Hartree–Fock orbitals with a frozen core, in def2-TZVPP, plus MP2's change on going to def2-QZVPP. It isn't extrapolated to a complete basis. Transition metals' outer s and p shells, and the d shells of Ga to Br and In to I, are correlated in these valence bases with no counterpoise correction, which overbinds their saddles and complexes (by up to 26 kJ/mol, or 39%, in a few tests in MP2).", "thermal_terms": "Ideal gases at 1 bar, of rigid rotors with unscaled harmonic vibrations, each in one conformer. The entropy of modes under about 100 cm⁻¹ is damped by Grimme's formula. All the methods share these terms.", "rates": "Transition-state theory from the free reactants over each saddle, with Eckart's tunnelling. That is in series with their meeting, as hard spheres 5 Å across, and with the products' parting, by detailed balance with such a meeting (or for a single product, with its falling apart at kT/h). They're forward rates, in the limit of high pressure, with any complex in a steady state. An error of 10 kJ/mol changes one eightfold at 300 °C. The shared entropies' error can be tenfold too, and isn't in the spread."}, "known_errors": ["Against measurements on small molecules, ωB97M-V missed three of our five marks. Its reaction enthalpies are off by 7 kJ/mol on average (8%) in 27 cases with no transition metal, which passed, and by 20 (24%) in 14 with one, which missed. Its 16 rates of abstraction are off threefold on average, which passed. Its 12 other rates are off twentyfold, and their changes between like cases by 106%, which missed. The worst are its only two of transition metals: Ti(NMe2)4 with NH3 is ten million times too slow, for no known reason, and Fe(CO)4 with H2, which changes spin, 20,000 times too fast. Its 20 activation energies are off by 7 kJ/mol (42%), which missed. In that order CCSD(T), which lacks that Ti case, is off by 6%, 16%, elevenfold, eightfold and 21%. Four more cases have no calculated rate. Nearly all the rates are of silanes and germanes, and none is of Mo, W, Ru, Rh or Ir, nor of an exchange between centres, a silylation, an addition to an oxo or a transfer of O.", "In 47 random cases with a rate, most of them small, a separate search from other random starts gave one over ten times higher in 1 (2%), by 300,000 times, and over ten times lower in 2.", "DFT refines only the potential's lowest saddle for a stage, unless that fails. "], "molecules": {"SiH3N(CH3)2": {"spin": "singlet", "reacting_bonds": ["Si–H 1.49 Å, order 0.95"], "charges_e": ["Si +0.34"], "dipole_D": 1.06, "symmetry_number": 1}, "SiHCl": {"spin": "singlet", "dipole_D": 1.05, "symmetry_number": 1}, "CH3N(CH3)SiH2SiH2Cl": {"spin": "singlet", "reacting_bonds": ["Si–Si 2.34 Å, order 0.91", "Si–H 1.49 Å, order 0.95"], "charges_e": ["Si +0.27", "Si +0.22"], "dipole_D": 1.55, "symmetry_number": 1}}, "the_parted_bond_in_the_product": "Si–H 3.23 Å, order 0.00", "reaction_enthalpy_at_298_K_kJ_mol": {"ωB97M-V": -174.0, "PW6B95-D3(BJ)": -185.8, "PBE0-D3(BJ)": -202.6, "r²SCAN-D4": -203.8, "CCSD(T)": -182.3, "range": "29.8 kJ/mol, 16% of their mean size", "signs": "agree"}, "of_which_zero_point_kJ_mol": 10.1, "reaction_entropy_at_298_K_J_mol_K": -163.2, "ωB97M-V_reaction_free_energy_at_1_bar_kJ_mol": {"100 °C": -112.3, "200 °C": -94.9, "300 °C": -77.6, "400 °C": -60.3}, "paths": [{"whole_spin": "singlet", "tries": 176, "path": "The lowest found. A lower one may exist.", "stages": [{"saddle_between": "the reactants' complex and the product, by descents on the potential, whose saddle is like this one", "imaginary_mode_cm-1": "311i", "enthalpy_over_the_free_reactants_at_298_K_kJ_mol": {"ωB97M-V": -23.9, "PW6B95-D3(BJ)": -40.5, "PBE0-D3(BJ)": -53.6, "r²SCAN-D4": -58.2, "CCSD(T)": -24.4, "range": "34.3 kJ/mol, 85% of their mean size", "signs": "agree"}, "of_which_zero_point_kJ_mol": 6.3, "entropy_at_298_K_J_mol_K": -174.3, "parting": ["Si–H 1.72 Å, order 0.41"], "forming": ["Si–Si 2.42 Å, order 0.69", "Si–H 1.67 Å, order 0.52"], "charge_on_the_first_reactants_atoms_e": 0.13, "structure_Å": "C 0.00 0.00 0.00; H -0.04 0.40 -1.03; H -0.62 -0.91 0.04; H -0.44 0.75 0.67; N 1.38 -0.27 0.39; C 2.03 -1.26 -0.45; H 3.08 -1.39 -0.15; H 2.02 -0.93 -1.51; H 1.54 -2.25 -0.39; Si 1.94 0.05 1.96; H 1.08 1.18 2.41; H 1.65 -0.64 3.51; H 3.38 0.38 2.09; Si 2.09 -2.15 2.96; H 2.75 -2.26 4.30; Cl 0.19 -2.97 3.23"}], "lowest_complexes_found": [{"what": "the reactants' complex", "enthalpy_over_the_free_reactants_at_298_K_kJ_mol": {"ωB97M-V": -109.1, "PW6B95-D3(BJ)": -109.6, "PBE0-D3(BJ)": -115.8, "r²SCAN-D4": -114.2, "range": "6.7 kJ/mol, 6% of their mean size", "signs": "agree"}, "entropy_at_298_K_J_mol_K": -186.4, "parting": ["Si–H 1.47 Å, order 0.97"], "forming": ["Si–Si 3.18 Å, order 0.04", "Si–H 3.31 Å, order 0.00"], "other_bonds_between_the_two": ["N–Si 2.01 Å, order 0.62"], "charge_on_the_first_reactants_atoms_e": 0.28}]}], "rates": {"°C": [100, 200, 300, 400], "log10_rate_constant_cm3_per_molecule_and_s": {"ωB97M-V": [-12.2, -12.8, -13.2, -13.4], "PW6B95-D3(BJ)": [-10.0, -11.0, -11.7, -12.1], "PBE0-D3(BJ)": [-9.4, -9.8, -10.5, -11.1], "r²SCAN-D4": [-9.4, -9.5, -10.1, -10.8], "CCSD(T)": [-12.2, -12.8, -13.1, -13.4], "range": [2.8, 3.3, 3.1, 2.6]}, "ωB97M-V_log10_chance_per_collision": [-2.8, -3.5, -3.9, -4.1], "ωB97M-V_limited_at_300_°C_by": "a saddle", "ωB97M-V_tunnelling_factor_at_the_highest_saddle": [1.0, 1.0, 1.0, 1.0]}, "doubts": ["A single product has to lose its energy in collisions, so at a reactor's low pressure the rate can be far lower, or the product may fall apart in another way.", "Some of these results are doubtful; see the notes after them."], "notes_on_the_results": {"doubts": ["Its highest saddle lies below the free reactants in electronic energy, where transition-state theory overstates the rate. No barrier was sought on the way into the complex before it."]}, "run_times": ["search over shapes, conformers and spins, with the learned potential OrbMol-v2, 3 runs (3 to 16 atoms): 14 to 32 s each on 4 vCPUs (AMD EPYC, Intel Xeon).", "ωB97X-D3(BJ) relaxations and vibrations, and single points in four functionals, in PySCF, 2 runs (3 to 13 atoms): 33 to 245 s each on 4 vCPUs (AMD EPYC).", "ωB97X-D3(BJ) relaxations and vibrations, and single points in four functionals, in PySCF (16 atoms): 672 s on 8 vCPUs (AMD EPYC).", "search for a reaction's path, with the learned potential OrbMol-v2, 2 runs (16 atoms): 249 to 563 s each on 16 vCPUs (AMD EPYC, Intel Xeon).", "ωB97X-D3(BJ) saddle search and vibrations, and single points in four functionals, in PySCF (16 atoms): 505 s on 8 vCPUs (AMD EPYC).", "ωB97X-D3(BJ) relaxation of a complex, its vibrations, and single points in four functionals, in PySCF (16 atoms): 622 s on 8 vCPUs (AMD EPYC).", "CCSD(T) in a triple-zeta basis, and MP2 in that and a quadruple-zeta one, in PySCF, 2 runs (16 atoms): 1,786 to 2,495 s each on 16 vCPUs (AMD EPYC).", "CCSD(T) in a triple-zeta basis, and MP2 in that and a quadruple-zeta one, in PySCF (13 atoms): 349 s on 8 vCPUs (AMD EPYC).", "CCSD(T) in a triple-zeta basis, and MP2 in that and a quadruple-zeta one, in PySCF (3 atoms): 40 s on 4 vCPUs (AMD EPYC)."]}